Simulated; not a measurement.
{"series": "On bare MgO(100), one Mg atom takes 2 Cl and then 2 of a neutral base", "what_changes": "the ligand", "about": "These values are gathered from the members' own records, and the series may have further members that aren't given here. A pair of members is compared in the methods that have both. The methods disagree on it if two put it in opposite orders, each by more than any stated margin, and it's otherwise too close to tell if one is within that margin. Signs are counted likewise. A percentage is null where the mean size is within the margin. Agreement between methods doesn't show that they're right.", "quantities": [{"quantity": "the energy to take up the last ligand, in eV", "methods_and_checks": ["A model of a step in thermal atomic layer etching. Materials and reagents are varied systematically, so this pair needn't be a known or workable etch. Each value is the energy of its equation's right side less the left, so a large positive one is a very unfavourable step. What isn't in square brackets is a gas. Each gas is the one written molecule, though some would condense or form dimers, as those of Al and Ga do strongly. Plane-wave PAW DFT, with no zero-point terms. Learned potentials proposed the structures, r²SCAN+rVV10 converged them, and any other method is a single point on those. RPBE has no dispersion term, so can put a state that dispersion binds, as it does a large adsorbed molecule, far too high. This sort of step hasn't been checked against measurements on surfaces. With two or more ligands on the atom, one search alone can miss a far lower form. "], "members": [{"member": "CH₃CN", "note": "[Mg with 2 Cl and 1 CH₃CN, 2 H] + CH₃CN → [Mg with 2 Cl and 2 CH₃CN, 2 H]. With 2 Cl and 2 CH₃CN, the Mg atom has moved 3.0 Å from its site, and is already partly removed. By a learned potential, the surface with 2 Cl and 2 CH₃CN on its Mg atom and 2 H on its O atoms is metastable by about 1.2 eV.", "r²SCAN+rVV10": -0.46, "HSE06-D3(BJ)": -0.42, "rev-vdW-DF2": -0.35, "RPBE": 0.28, "ωB97M-V": -0.52}, {"member": "CO", "note": "One of its states wasn't found as a sound minimum, though it may have one."}, {"member": "NH₃", "note": "[Mg with 2 Cl and 1 NH₃, 2 H] + NH₃ → [Mg with 2 Cl and 2 NH₃, 2 H]. With 2 Cl and 2 NH₃, the Mg atom has moved 2.8 Å from its site, and is already partly removed. By a learned potential, the surface with 2 Cl and 2 NH₃ on its Mg atom and 2 H on its O atoms is metastable by about 0.9 eV.", "r²SCAN+rVV10": -0.63, "HSE06-D3(BJ)": -0.51, "rev-vdW-DF2": -0.54, "RPBE": -0.2, "ωB97M-V": -0.65}, {"member": "NMe₃", "note": "[Mg with 2 Cl and 1 NMe₃, 2 H] + NMe₃ → [Mg with 2 Cl and 2 NMe₃, 2 H]. With 2 Cl and 2 NMe₃, the Mg atom has moved 3.2 Å from its site, and is already partly removed. NMe₃ is trimethylamine. By a learned potential, the surface with 2 Cl and 2 NMe₃ on its Mg atom and 2 H on its O atoms is metastable by about 0.9 eV.", "r²SCAN+rVV10": -0.35, "HSE06-D3(BJ)": -0.29, "rev-vdW-DF2": -0.29, "RPBE": 0.36, "ωB97M-V": -0.47}, {"member": "N₂H₄", "note": "[Mg with 2 Cl and 1 N₂H₄, 2 H] + N₂H₄ → [Mg with 2 Cl and 2 N₂H₄, 2 H]. With 2 Cl and 1 N₂H₄, the Mg atom has moved 2.4 Å from its site, and is already partly removed. With 2 Cl and 2 N₂H₄, the Mg atom has moved 2.6 Å from its site, and is already partly removed. By a learned potential, the surface with 2 Cl and 2 N₂H₄ on its Mg atom and 2 H on its O atoms is metastable by about 1.0 eV.", "r²SCAN+rVV10": -1.21, "HSE06-D3(BJ)": -1.17, "rev-vdW-DF2": -1.06, "RPBE": -0.37, "ωB97M-V": -1.2}, {"member": "PEt₃", "note": "[Mg with 2 Cl and 1 PEt₃, 2 H] + PEt₃ → [Mg with 2 Cl and 2 PEt₃, 2 H]. With 2 Cl and 2 PEt₃, the Mg atom has moved 3.1 Å from its site, and is already partly removed. PEt₃ is triethylphosphine. By a learned potential, the surface with 2 Cl and 2 PEt₃ on its Mg atom and 2 H on its O atoms is metastable by about 0.8 eV. Its own record lists a doubt.", "r²SCAN+rVV10": -0.56, "HSE06-D3(BJ)": -0.63, "rev-vdW-DF2": -0.48, "RPBE": 0.52, "ωB97M-V": -0.65}, {"member": "PMe₃", "note": "[Mg with 2 Cl and 1 PMe₃, 2 H] + PMe₃ → [Mg with 2 Cl and 2 PMe₃, 2 H]. With 2 Cl and 2 PMe₃, the Mg atom has moved 2.9 Å from its site, and is already partly removed. PMe₃ is trimethylphosphine. By a learned potential, the surface with 2 Cl and 2 PMe₃ on its Mg atom and 2 H on its O atoms is metastable by about 0.7 eV.", "r²SCAN+rVV10": -0.58, "HSE06-D3(BJ)": -0.67, "rev-vdW-DF2": -0.47, "RPBE": 0.32, "ωB97M-V": -0.66}, {"member": "THF", "note": "[Mg with 2 Cl and 1 THF, 2 H] + THF → [Mg with 2 Cl and 2 THF, 2 H]. With 2 Cl and 2 THF, the Mg atom has moved 2.9 Å from its site, and is already partly removed. THF is tetrahydrofuran. By a learned potential, the surface with 2 Cl and 2 THF on its Mg atom and 2 H on its O atoms is metastable by about 0.7 eV.", "r²SCAN+rVV10": -0.41, "HSE06-D3(BJ)": -0.39, "rev-vdW-DF2": -0.31, "RPBE": 0.53, "ωB97M-V": -0.53}], "agreement": {"margin": 0.03, "all methods but RPBE": {"on_each_member's_sign": {"agree": 7, "disagree": 0}, "on_each_pair's_order": {"agree": 16, "disagree": 2, "too_close_to_tell": 3}}, "all methods": {"on_each_member's_sign": {"agree": 2, "disagree": 5}, "on_each_pair's_order": {"agree": 12, "disagree": 6, "too_close_to_tell": 3}}, "HSE06-D3(BJ) against r²SCAN+rVV10": {"on_each_member's_sign": {"agree": 7, "disagree": 0}, "on_each_pair's_order": {"agree": 17, "disagree": 2, "too_close_to_tell": 2}, "mean_difference": 0.0171, "mean_absolute_difference_as_percent_of_the_mean_size": 10.5, "mean_absolute_difference_in_changes_between_members_as_percent_of_their_mean_size": 29.0}, "rev-vdW-DF2 against r²SCAN+rVV10": {"on_each_member's_sign": {"agree": 7, "disagree": 0}, "on_each_pair's_order": {"agree": 19, "disagree": 0, "too_close_to_tell": 2}, "mean_difference": 0.1, "mean_absolute_difference_as_percent_of_the_mean_size": 16.7, "mean_absolute_difference_in_changes_between_members_as_percent_of_their_mean_size": 11.1}, "ωB97M-V against r²SCAN+rVV10": {"on_each_member's_sign": {"agree": 7, "disagree": 0}, "on_each_pair's_order": {"agree": 17, "disagree": 0, "too_close_to_tell": 4}, "mean_difference": -0.0686, "mean_absolute_difference_as_percent_of_the_mean_size": 11.9, "mean_absolute_difference_in_changes_between_members_as_percent_of_their_mean_size": 19.7}, "RPBE against r²SCAN+rVV10": {"on_each_member's_sign": {"agree": 2, "disagree": 5}, "on_each_pair's_order": {"agree": 15, "disagree": 4, "too_close_to_tell": 2}, "mean_difference": 0.806, "mean_absolute_difference_as_percent_of_the_mean_size": 134.3, "mean_absolute_difference_in_changes_between_members_as_percent_of_their_mean_size": 81.8}}}, {"quantity": "the energy for the atom to leave with its ligands, in eV", "methods_and_checks": ["A model of a step in thermal atomic layer etching. Materials and reagents are varied systematically, so this pair needn't be a known or workable etch. Each value is the energy of its equation's right side less the left, so a large positive one is a very unfavourable step. What isn't in square brackets is a gas. Each gas is the one written molecule, though some would condense or form dimers, as those of Al and Ga do strongly. Plane-wave PAW DFT, with no zero-point terms. Learned potentials proposed the structures, r²SCAN+rVV10 converged them, and any other method is a single point on those. RPBE has no dispersion term, so can put a state that dispersion binds, as it does a large adsorbed molecule, far too high. This sort of step hasn't been checked against measurements on surfaces. With two or more ligands on the atom, one search alone can miss a far lower form. "], "members": [{"member": "CH₃CN", "note": "[Mg with 2 Cl and 2 CH₃CN, 2 H] → [vacancy, 2 H] + MgCl₂(CH₃CN)₂. With 2 Cl and 2 CH₃CN, the Mg atom has moved 3.0 Å from its site, and is already partly removed. By a learned potential, the surface with 2 Cl and 2 CH₃CN on its Mg atom and 2 H on its O atoms is metastable by about 1.2 eV.", "r²SCAN+rVV10": 2.59, "HSE06-D3(BJ)": 3.0, "rev-vdW-DF2": 2.15, "RPBE": 0.53, "ωB97M-V": 2.62}, {"member": "CO", "note": "One of its states wasn't found as a sound minimum, though it may have one."}, {"member": "NH₃", "note": "[Mg with 2 Cl and 2 NH₃, 2 H] → [vacancy, 2 H] + MgCl₂(NH₃)₂. With 2 Cl and 2 NH₃, the Mg atom has moved 2.8 Å from its site, and is already partly removed. By a learned potential, the surface with 2 Cl and 2 NH₃ on its Mg atom and 2 H on its O atoms is metastable by about 0.9 eV.", "r²SCAN+rVV10": 2.48, "HSE06-D3(BJ)": 2.81, "rev-vdW-DF2": 2.09, "RPBE": 0.8, "ωB97M-V": 2.47}, {"member": "NMe₃", "note": "[Mg with 2 Cl and 2 NMe₃, 2 H] → [vacancy, 2 H] + MgCl₂(NMe₃)₂. With 2 Cl and 2 NMe₃, the Mg atom has moved 3.2 Å from its site, and is already partly removed. By a learned potential, the surface with 2 Cl and 2 NMe₃ on its Mg atom and 2 H on its O atoms is metastable by about 0.9 eV.", "r²SCAN+rVV10": 1.9, "HSE06-D3(BJ)": 2.36, "rev-vdW-DF2": 1.57, "RPBE": 0.01, "ωB97M-V": 1.98}, {"member": "N₂H₄", "note": "[Mg with 2 Cl and 2 N₂H₄, 2 H] → [vacancy, 2 H] + MgCl₂(N₂H₄)₂. With 2 Cl and 2 N₂H₄, the Mg atom has moved 2.6 Å from its site, and is already partly removed. By a learned potential, the surface with 2 Cl and 2 N₂H₄ on its Mg atom and 2 H on its O atoms is metastable by about 1.0 eV.", "r²SCAN+rVV10": 3.03, "HSE06-D3(BJ)": 3.37, "rev-vdW-DF2": 2.59, "RPBE": 0.98, "ωB97M-V": 3.01}, {"member": "PEt₃", "note": "[Mg with 2 Cl and 2 PEt₃, 2 H] → [vacancy, 2 H] + MgCl₂(PEt₃)₂. With 2 Cl and 2 PEt₃, the Mg atom has moved 3.1 Å from its site, and is already partly removed. By a learned potential, the surface with 2 Cl and 2 PEt₃ on its Mg atom and 2 H on its O atoms is metastable by about 0.8 eV. Its own record lists a doubt.", "r²SCAN+rVV10": 2.72, "HSE06-D3(BJ)": 3.4, "rev-vdW-DF2": 2.29, "RPBE": -0.11, "ωB97M-V": 2.89}, {"member": "PMe₃", "note": "[Mg with 2 Cl and 2 PMe₃, 2 H] → [vacancy, 2 H] + MgCl₂(PMe₃)₂. With 2 Cl and 2 PMe₃, the Mg atom has moved 2.9 Å from its site, and is already partly removed. By a learned potential, the surface with 2 Cl and 2 PMe₃ on its Mg atom and 2 H on its O atoms is metastable by about 0.7 eV.", "r²SCAN+rVV10": 2.73, "HSE06-D3(BJ)": 3.36, "rev-vdW-DF2": 2.29, "RPBE": 0.24, "ωB97M-V": 2.89}, {"member": "THF", "note": "[Mg with 2 Cl and 2 THF, 2 H] → [vacancy, 2 H] + MgCl₂(THF)₂. With 2 Cl and 2 THF, the Mg atom has moved 2.9 Å from its site, and is already partly removed. By a learned potential, the surface with 2 Cl and 2 THF on its Mg atom and 2 H on its O atoms is metastable by about 0.7 eV.", "r²SCAN+rVV10": 2.53, "HSE06-D3(BJ)": 3.02, "rev-vdW-DF2": 2.09, "RPBE": 0.13, "ωB97M-V": 2.63}], "agreement": {"margin": 0.03, "all methods but RPBE": {"on_each_member's_sign": {"agree": 7, "disagree": 0}, "on_each_pair's_order": {"agree": 16, "disagree": 0, "too_close_to_tell": 5}}, "all methods": {"on_each_member's_sign": {"agree": 5, "disagree": 1, "too_close_to_tell": 1}, "on_each_pair's_order": {"agree": 9, "disagree": 9, "too_close_to_tell": 3}}, "HSE06-D3(BJ) against r²SCAN+rVV10": {"on_each_member's_sign": {"agree": 7, "disagree": 0}, "on_each_pair's_order": {"agree": 17, "disagree": 0, "too_close_to_tell": 4}, "mean_difference": 0.477, "mean_absolute_difference_as_percent_of_the_mean_size": 18.6, "mean_absolute_difference_in_changes_between_members_as_percent_of_their_mean_size": 41.9}, "rev-vdW-DF2 against r²SCAN+rVV10": {"on_each_member's_sign": {"agree": 7, "disagree": 0}, "on_each_pair's_order": {"agree": 19, "disagree": 0, "too_close_to_tell": 2}, "mean_difference": -0.416, "mean_absolute_difference_as_percent_of_the_mean_size": 16.2, "mean_absolute_difference_in_changes_between_members_as_percent_of_their_mean_size": 10.8}, "ωB97M-V against r²SCAN+rVV10": {"on_each_member's_sign": {"agree": 7, "disagree": 0}, "on_each_pair's_order": {"agree": 19, "disagree": 0, "too_close_to_tell": 2}, "mean_difference": 0.0729, "mean_absolute_difference_as_percent_of_the_mean_size": 3.2, "mean_absolute_difference_in_changes_between_members_as_percent_of_their_mean_size": 24.0}, "RPBE against r²SCAN+rVV10": {"on_each_member's_sign": {"agree": 5, "disagree": 1, "too_close_to_tell": 1}, "on_each_pair's_order": {"agree": 12, "disagree": 8, "too_close_to_tell": 1}, "mean_difference": -2.2, "mean_absolute_difference_as_percent_of_the_mean_size": 85.7, "mean_absolute_difference_in_changes_between_members_as_percent_of_their_mean_size": 122.5}}}, {"quantity": "the energy of the whole removal from this site, in eV", "methods_and_checks": ["A model of a step in thermal atomic layer etching. Materials and reagents are varied systematically, so this pair needn't be a known or workable etch. Each value is the energy of its equation's right side less the left, so a large positive one is a very unfavourable step. What isn't in square brackets is a gas. Each gas is the one written molecule, though some would condense or form dimers, as those of Al and Ga do strongly. Plane-wave PAW DFT, with no zero-point terms. Learned potentials proposed the structures, r²SCAN+rVV10 converged them, and any other method is a single point on those. RPBE has no dispersion term, so can put a state that dispersion binds, as it does a large adsorbed molecule, far too high. This sort of step hasn't been checked against measurements on surfaces. With two or more ligands on the atom, one search alone can miss a far lower form. "], "members": [{"member": "CH₃CN", "note": "[surface] + 2 HCl + 2 CH₃CN → [vacancy, 2 H] + MgCl₂(CH₃CN)₂.", "r²SCAN+rVV10": -0.92, "HSE06-D3(BJ)": -0.63, "rev-vdW-DF2": -0.75, "RPBE": -0.65, "ωB97M-V": -0.79}, {"member": "CO", "note": "[surface] + 2 HCl + 2 CO → [vacancy, 2 H] + MgCl₂(CO)₂.", "r²SCAN+rVV10": 0.12, "HSE06-D3(BJ)": 0.41, "rev-vdW-DF2": 0.22, "RPBE": 0.22, "ωB97M-V": 0.31}, {"member": "NH₃", "note": "[surface] + 2 HCl + 2 NH₃ → [vacancy, 2 H] + MgCl₂(NH₃)₂.", "r²SCAN+rVV10": -1.39, "HSE06-D3(BJ)": -1.1, "rev-vdW-DF2": -1.18, "RPBE": -1.08, "ωB97M-V": -1.28}, {"member": "NMe₃", "note": "[surface] + 2 HCl + 2 NMe₃ → [vacancy, 2 H] + MgCl₂(NMe₃)₂.", "r²SCAN+rVV10": -1.62, "HSE06-D3(BJ)": -1.34, "rev-vdW-DF2": -1.38, "RPBE": -0.84, "ωB97M-V": -1.59}, {"member": "N₂H₄", "note": "[surface] + 2 HCl + 2 N₂H₄ → [vacancy, 2 H] + MgCl₂(N₂H₄)₂.", "r²SCAN+rVV10": -1.72, "HSE06-D3(BJ)": -1.38, "rev-vdW-DF2": -1.49, "RPBE": -1.16, "ωB97M-V": -1.59}, {"member": "PEt₃", "note": "[surface] + 2 HCl + 2 PEt₃ → [vacancy, 2 H] + MgCl₂(PEt₃)₂. Its own record lists a doubt.", "r²SCAN+rVV10": -1.33, "HSE06-D3(BJ)": -1.22, "rev-vdW-DF2": -1.1, "RPBE": -0.66, "ωB97M-V": -1.19}, {"member": "PMe₃", "note": "[surface] + 2 HCl + 2 PMe₃ → [vacancy, 2 H] + MgCl₂(PMe₃)₂.", "r²SCAN+rVV10": -1.11, "HSE06-D3(BJ)": -0.97, "rev-vdW-DF2": -0.89, "RPBE": -0.68, "ωB97M-V": -0.94}, {"member": "THF", "note": "[surface] + 2 HCl + 2 THF → [vacancy, 2 H] + MgCl₂(THF)₂.", "r²SCAN+rVV10": -1.44, "HSE06-D3(BJ)": -1.13, "rev-vdW-DF2": -1.21, "RPBE": -0.77, "ωB97M-V": -1.39}], "agreement": {"margin": 0.03, "all methods but RPBE": {"on_each_member's_sign": {"agree": 8, "disagree": 0}, "on_each_pair's_order": {"agree": 24, "disagree": 2, "too_close_to_tell": 2}}, "all methods": {"on_each_member's_sign": {"agree": 8, "disagree": 0}, "on_each_pair's_order": {"agree": 20, "disagree": 4, "too_close_to_tell": 4}}, "HSE06-D3(BJ) against r²SCAN+rVV10": {"on_each_member's_sign": {"agree": 8, "disagree": 0}, "on_each_pair's_order": {"agree": 25, "disagree": 2, "too_close_to_tell": 1}, "mean_difference": 0.256, "mean_absolute_difference_as_percent_of_the_mean_size": 21.2, "mean_absolute_difference_in_changes_between_members_as_percent_of_their_mean_size": 14.3}, "rev-vdW-DF2 against r²SCAN+rVV10": {"on_each_member's_sign": {"agree": 8, "disagree": 0}, "on_each_pair's_order": {"agree": 27, "disagree": 0, "too_close_to_tell": 1}, "mean_difference": 0.204, "mean_absolute_difference_as_percent_of_the_mean_size": 16.9, "mean_absolute_difference_in_changes_between_members_as_percent_of_their_mean_size": 7.7}, "ωB97M-V against r²SCAN+rVV10": {"on_each_member's_sign": {"agree": 8, "disagree": 0}, "on_each_pair's_order": {"agree": 27, "disagree": 0, "too_close_to_tell": 1}, "mean_difference": 0.119, "mean_absolute_difference_as_percent_of_the_mean_size": 9.8, "mean_absolute_difference_in_changes_between_members_as_percent_of_their_mean_size": 10.4}, "RPBE against r²SCAN+rVV10": {"on_each_member's_sign": {"agree": 8, "disagree": 0}, "on_each_pair's_order": {"agree": 23, "disagree": 2, "too_close_to_tell": 3}, "mean_difference": 0.474, "mean_absolute_difference_as_percent_of_the_mean_size": 39.3, "mean_absolute_difference_in_changes_between_members_as_percent_of_their_mean_size": 45.7}}}, {"quantity": "the energy of the whole removal from the bulk crystal, in eV", "methods_and_checks": ["A model of a step in thermal atomic layer etching. Materials and reagents are varied systematically, so this pair needn't be a known or workable etch. Each value is the energy of its equation's right side less the left, so a large positive one is a very unfavourable step. What isn't in square brackets is a gas. Each gas is the one written molecule, though some would condense or form dimers, as those of Al and Ga do strongly. Plane-wave PAW DFT, with no zero-point terms. Learned potentials proposed the structures, r²SCAN+rVV10 converged them, and any other method is a single point on those. RPBE has no dispersion term, so can put a state that dispersion binds, as it does a large adsorbed molecule, far too high. This sort of step hasn't been checked against measurements on surfaces. With two or more ligands on the atom, one search alone can miss a far lower form. "], "members": [{"member": "CH₃CN", "note": "[Mg's share of the crystal] + 2 HCl + 2 CH₃CN → MgCl₂(CH₃CN)₂ + H₂O.", "r²SCAN+rVV10": -0.47, "HSE06-D3(BJ)": -0.27, "rev-vdW-DF2": -0.49, "RPBE": -0.87, "ωB97M-V": -0.4}, {"member": "CO", "note": "[Mg's share of the crystal] + 2 HCl + 2 CO → MgCl₂(CO)₂ + H₂O.", "r²SCAN+rVV10": 0.57, "HSE06-D3(BJ)": 0.77, "rev-vdW-DF2": 0.48, "RPBE": 0.0, "ωB97M-V": 0.7}, {"member": "NH₃", "note": "[Mg's share of the crystal] + 2 HCl + 2 NH₃ → MgCl₂(NH₃)₂ + H₂O.", "r²SCAN+rVV10": -0.94, "HSE06-D3(BJ)": -0.74, "rev-vdW-DF2": -0.92, "RPBE": -1.29, "ωB97M-V": -0.89}, {"member": "NMe₃", "note": "[Mg's share of the crystal] + 2 HCl + 2 NMe₃ → MgCl₂(NMe₃)₂ + H₂O.", "r²SCAN+rVV10": -1.17, "HSE06-D3(BJ)": -0.98, "rev-vdW-DF2": -1.12, "RPBE": -1.05, "ωB97M-V": -1.2}, {"member": "N₂H₄", "note": "[Mg's share of the crystal] + 2 HCl + 2 N₂H₄ → MgCl₂(N₂H₄)₂ + H₂O.", "r²SCAN+rVV10": -1.27, "HSE06-D3(BJ)": -1.02, "rev-vdW-DF2": -1.22, "RPBE": -1.38, "ωB97M-V": -1.2}, {"member": "PEt₃", "note": "[Mg's share of the crystal] + 2 HCl + 2 PEt₃ → MgCl₂(PEt₃)₂ + H₂O. Its own record lists a doubt.", "r²SCAN+rVV10": -0.88, "HSE06-D3(BJ)": -0.86, "rev-vdW-DF2": -0.84, "RPBE": -0.88, "ωB97M-V": -0.8}, {"member": "PMe₃", "note": "[Mg's share of the crystal] + 2 HCl + 2 PMe₃ → MgCl₂(PMe₃)₂ + H₂O.", "r²SCAN+rVV10": -0.66, "HSE06-D3(BJ)": -0.61, "rev-vdW-DF2": -0.63, "RPBE": -0.9, "ωB97M-V": -0.55}, {"member": "THF", "note": "[Mg's share of the crystal] + 2 HCl + 2 THF → MgCl₂(THF)₂ + H₂O.", "r²SCAN+rVV10": -0.99, "HSE06-D3(BJ)": -0.77, "rev-vdW-DF2": -0.95, "RPBE": -0.99, "ωB97M-V": -1.0}], "agreement": {"margin": 0.03, "all methods but RPBE": {"on_each_member's_sign": {"agree": 8, "disagree": 0}, "on_each_pair's_order": {"agree": 24, "disagree": 2, "too_close_to_tell": 2}}, "all methods": {"on_each_member's_sign": {"agree": 7, "disagree": 0, "too_close_to_tell": 1}, "on_each_pair's_order": {"agree": 20, "disagree": 4, "too_close_to_tell": 4}}, "HSE06-D3(BJ) against r²SCAN+rVV10": {"on_each_member's_sign": {"agree": 8, "disagree": 0}, "on_each_pair's_order": {"agree": 25, "disagree": 2, "too_close_to_tell": 1}, "mean_difference": 0.166, "mean_absolute_difference_as_percent_of_the_mean_size": 19.1, "mean_absolute_difference_in_changes_between_members_as_percent_of_their_mean_size": 14.3}, "rev-vdW-DF2 against r²SCAN+rVV10": {"on_each_member's_sign": {"agree": 8, "disagree": 0}, "on_each_pair's_order": {"agree": 27, "disagree": 0, "too_close_to_tell": 1}, "mean_difference": 0.015, "mean_absolute_difference_as_percent_of_the_mean_size": 4.9, "mean_absolute_difference_in_changes_between_members_as_percent_of_their_mean_size": 8.0}, "ωB97M-V against r²SCAN+rVV10": {"on_each_member's_sign": {"agree": 8, "disagree": 0}, "on_each_pair's_order": {"agree": 27, "disagree": 0, "too_close_to_tell": 1}, "mean_difference": 0.0587, "mean_absolute_difference_as_percent_of_the_mean_size": 7.9, "mean_absolute_difference_in_changes_between_members_as_percent_of_their_mean_size": 10.4}, "RPBE against r²SCAN+rVV10": {"on_each_member's_sign": {"agree": 7, "disagree": 0, "too_close_to_tell": 1}, "on_each_pair's_order": {"agree": 23, "disagree": 2, "too_close_to_tell": 3}, "mean_difference": -0.194, "mean_absolute_difference_as_percent_of_the_mean_size": 25.8, "mean_absolute_difference_in_changes_between_members_as_percent_of_their_mean_size": 46.0}}}]}